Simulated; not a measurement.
{"formula": "NaTl(SeO4)2", "space_group": "C2/m", "property": "Bader charges", "method": {"name": "r²SCAN, with Bader's analysis of the density", "program": "our DFT code", "known_error": "In our tests on over 100 crystals, our DFT code's and VASP's mean charges of an element differed by 0.01 e in the median, and by about 0.3 e at most, in perchlorates, where our DFT code's match a calculation with all the electrons."}, "notes": ["A Bader charge is not an oxidation state: in a salt it's usually smaller, and in an alloy it also counts how the atoms share the space.", "Our own script averages the atoms' charges, and gives any maximum of the density on a bond between two like atoms of a non-metal or metalloid to those atoms.", "The values leave out spin–orbit coupling.", "The remaining notes are on the crystal's structure and ground state.", "The gap in r²SCAN is typically 20 to 30% too narrow, by our tests."], "values": {"mean_charges_e": {"Na": 0.91, "Tl": 1.81, "Se": 2.97, "O": -1.08}, "mean_basin_volumes_Å3": {"Na": 8.8, "Tl": 15.4, "Se": 8.6, "O": 16.6}}, "structure": {"cell": {"a": 8.457, "b": 5.654, "c": 7.384, "beta": 91.17}, "sites": [["Na", "2a", 0, 0, 0], ["Tl", "2c", 0, 0, 0.5], ["Se", "4i", 0.3634, 0, 0.7359], ["O", "4i", 0.2614, 0, 0.5412], ["O", "4i", 0.2637, 0, 0.9183], ["O", "8j", 0.0205, 0.2613, 0.2677]], "relaxed_in": "r²SCAN", "starting_structure": "a guess, made by putting other elements into another crystal's structure, and relaxing or resizing it with learned potentials"}, "ground_state": {"method": "r²SCAN", "program": "our DFT code", "energy_above_hull_meV_per_atom": 0, "magnetic_order": "none"}, "run_times": {"this_property": ["Our DFT code, r²SCAN single point with Bader charges (12 atoms, 240 k-points): 40 s on 4 vCPUs (Intel Xeon)."]}}